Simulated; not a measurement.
{"formula": "MnAu4Al", "space_group": "C2/m", "property": "magnetocrystalline anisotropy and orbital moments", "method": {"name": "r²SCAN with spin–orbit coupling, in the projected form, by second variation, summed by tetrahedra", "program": "dft", "known_error": "On 20 ferromagnetic metals in our tests, given their measured structures and orders, it had the measured easy direction for 16 and the anisotropy constant within a factor of two for 10, but another order can reverse its sign. r²SCAN has no unique form for spins that can tilt. On 60 random magnets with small cells, in the DFT code but with smearing, older PAW data and coarser k-meshes, the spin–orbit part in its multicollinear form, which we trust less, differed from the projected form's by a median of 21%, and had the other sign for 6. In the projected form, second variation came within 10% of self-consistent runs for 56 of the 58 of those that had both."}, "notes": ["With so heavy an element, second variation can be a third off a self-consistent result.", "The anisotropy is for 0 K, and includes the dipolar energy. We haven't tested the orbital moments against measurements.", "An element's sites are numbered as they come in the structure.", "The remaining notes are on the crystal's structure and ground state.", "A non-collinear magnetic order, of which none was calculated, may be lower.", "r²SCAN can give a metal moments that are too large, or that the real one lacks, and can choose the wrong order."], "values": {"anisotropy_constant_MJ_per_m3": 0.48, "anisotropy_energy_meV_per_magnetic_atom": 0.3, "easy_axis": "[301]", "hard_axis": "[0.09 0 1]", "direction_is_clear_of_the_k_point_error": true, "orbital_moments_μB": {"spins along [301]": {"Mn": 0.004, "Au1": 0.011, "Au2": 0.009}, "spins along b": {"Mn": 0.0, "Au1": 0.014, "Au2": 0.011}}}, "structure": {"cell": {"a": 9.485, "b": 3.372, "c": 6.661, "beta": 110.95}, "sites": [["Mn", "2a", 0, 0, 0], ["Au", "4i", 0.3354, 0, 0.1761], ["Au", "4i", 0.3487, 0, 0.6644], ["Al", "2c", 0, 0, 0.5]], "relaxed_in": "r²SCAN", "starting_structure": "a guess, made by putting other elements into another crystal's structure, and relaxing or resizing it with learned potentials"}, "ground_state": {"method": "r²SCAN", "program": "dft", "energy_above_hull_meV_per_atom": 0, "magnetic_order": "antiferromagnetic"}, "notes_on_the_results": {"notes": ["In the calculated order, spins are parallel out to 5.03 Å, and opposed in all of the Mn–Mn pairs at 6.66 Å and in none at 6.74 Å. The real crystal's pattern can be another.", "Spin–orbit coupling is added to the collinear state by second variation. In r²SCAN the spin moments within atomic spheres are Mn ±4.18, Au1 ±0.04 μB.", "The easiest direction is [301]. Spins along b cost 0.296 meV per magnetic atom more, and along [0.09 0 1], the hardest, 0.990. The barrier between the first two is K = 0.48 MJ/m³, to within about 0.04 from the k-points and how they are summed.", "In meV per magnetic atom, the energy along b less that along [301] is made of +0.345 from spin–orbit coupling in second variation with smearing, +0.002 from removing the smearing and −0.052 from the dipolar fields between the atoms (without a sample's shape). Half the change in each element's spin–orbit energy is Mn +0.234, Au +0.128, Al −0.004. That splits what two elements cause together equally between them, and would add up to the first part if second order were exact.", "Orbital moments are means over a site's atoms, projected on orthogonalised (Löwdin) atomic orbitals, in second variation, and positive where parallel to the atom's spin.", "The dipolar part is summed over the spin density of the run without spin–orbit coupling. It leaves out each atom's field on itself, taking an atom to be all the points that lie nearest to it. With touching spheres as the atoms, it would be −0.051 meV per magnetic atom, in place of −0.052.", "In its projected form, r²SCAN sees the spin density only along the direction that is being tested, so a tilt of the spins away from that direction has no exchange field.", "The finest k-mesh has 6,075 points. The directions' energies are summed on it by tetrahedra, which have no smearing but converge more slowly with the k-mesh. The density, the spin and orbital moments and the elements' shares have a Gaussian smearing of 0.1 eV. The PAW data and the cutoff, of 528 eV, are the defaults of the DFT code."]}, "run_times": {"this_property": ["r²SCAN single point (12 atoms, 225 k-points, spin-polarised): 18 s on 8 vCPUs (Intel Xeon).", "NumPy and SciPy, dipolar sum over the spin density: 4 s on 8 vCPUs (Intel Xeon).", "r²SCAN single point with force-theorem magnetic anisotropy, continued from the converged state, 2 runs (12 atoms, 225 k-points, spin-polarised): 5.3 min (1,800-point k-mesh for the non-self-consistent bands) and 11 min (6,075-point k-mesh for the non-self-consistent bands) on 8 vCPUs (Intel Xeon).", "Together these used 2.2 vCPU-hours."]}}